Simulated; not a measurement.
{"material": "Fm-3m Pd(100) on Pnma SrGd₂O₄(001)", "family": "metals on semiconductors and insulators", "design": {"substrate": "SrGd2O4", "film": "Pd", "fit": 1}, "method": "One abrupt interface between two stoichiometric slabs in vacuum, at 0 K, with the film strained to the substrate. Indices are on the axes of each space group's standard setting. Each crystal was relaxed beforehand in r²SCAN+rVV10 in VASP. The learned potential PET-MAD ranked its faces and endings, and with D3 chose the arrangement, and but for magnetic metals and some other magnets set the film's thinning and inner displacements and each slab's far face, which DFT holds as they are. r²SCAN+rVV10 in our DFT code (PAW, 480 eV, dipole correction) relaxed up to 6 Å on each side of the interface, and the same atoms of each slab alone, for up to three pairs of endings. The values are those of the pair with the highest work of separation less the cost of its two cuts, which is the potential's less what the bare slabs gain in DFT. Band edges are those of the unstrained bulk crystals in HSE06, plus any spin–orbit shift from r²SCAN in VASP, lined up by the atoms' potentials in each slab's middle, and followed to the interface along any field there.", "check_against_measurements": {"summary": "The barriers were compared with published measurements on 249 pairs, whatever face was measured and with a pair's two barriers related by its measured gap, and were 0.45 eV off for electrons and 0.53 for holes (root mean square), with the largest misses on wide gaps. Their differences between two substrates under one metal beat predicting none, though for electrons only narrowly without the gaps of over 5 eV, but those between two metals on one substrate didn't: they were 0.44 eV off against 0.38, though 70% of those measured at 0.2 eV or more had the right sign. The works were compared with those of 62 pairs, mostly from liquid drops on ceramics or glass and then raised by 28% (the median by which the solid metals' calculated surface energies exceed their liquids' measured surface tensions), and were 0.76 J/m² too high on average, most of all on nitrides, SiC and diamond, and their differences were worse than predicting none (1.04 against 0.54 J/m²). The dipole is unchecked. Where two metals' barriers were calculated to differ by 0.65 eV or more, the measured difference was typically a third of that, so a ranking of metals is the calculation's, and may not hold in real contacts. The 25 electron barriers that were calculated at 0.6 eV or less, with 1.5 eV or more for holes, were 0.5 eV too low on average. About a fifth of the library was added after this comparison: most of its magnets, ordered alloys and semimetals, every crystal of over 24 atoms, and those with Pr, Nd or a noble gas. Eleven electron barriers with those metals, seven of them Cr's, were then 0.77 eV off, or 0.43 without Cr on BN, which was 2.2 eV too low. Three more were stopped unfinished.", "properties": {"electron barrier": {"bar": "missed, with an error in a change of substrate of 0.63 eV, against a bar of 0.40 and 1.31 for predicting no change", "least_change_taken_as_resolved": "0.65 eV"}, "hole barrier": {"bar": "missed, with an error in a change of substrate of 0.80 eV, against a bar of 0.40 and 1.71 for predicting no change", "least_change_taken_as_resolved": "0.8 eV"}}, "failed": {"a barrier's change between two metals on one substrate": "an error of 0.44 eV, against a bar of 0.40 and 0.38 for predicting no change", "work of separation": "an error in a change of 1.04 J/m², against a bar of 0.45 and 0.54 for predicting no change"}}, "known_limit": "Against measurements of liquid metals on crystals with a gap, this method's works of separation did worse than predicting no change. They are those of ideal, clean faces, and can be many times the measured ones, above all on diamond, SiC and nitrides. Where our DFT code holds a lanthanide's 4f shell in the core, it uses pslibrary's PAW files with an added f projector. That projector was set by agreement with VASP, so a repeat in VASP isn't wholly independent.", "warnings": ["The 4f electrons of Gd are held in the core, as for a trivalent atom, by pslibrary's PAW files with an added f projector that was set by agreement with VASP.", "Only those faces of SrGd₂O₄ that have small cells were tried, so it may have one of lower energy.", "Nothing tests how far the two crystals would react in time, or whether this interface could be grown. Other faces, endings or oxygen contents can give very different values."], "caution": "Some of these results are doubtful; see the notes after them.", "substrate": {"formula": "SrGd2O4", "space_group": "Pnma", "lattice_lengths_A": [10.054, 3.45, 11.98], "face": "(001)", "cells_in_the_ending": 1, "outer_planes_before_relaxing": "O, O at 0.4 Å, Sr at 0.8 Å, Gd₂ at 1.3 Å", "on_the_relaxed_bare_face": "each element's outermost atom lies at a depth of 0.0 Å for O, 0.8 Å for Sr and 0.9 Å for Gd", "hse06_gap_eV": 5.09, "r2scan_rvv10_gap_without_spin_orbit_coupling_eV": 4.07, "spin_orbit_coupling_included": true, "bare_ionisation_energy_eV": 6.23, "bare_electron_affinity_eV": 1.14}, "film": {"formula": "Pd", "space_group": "Fm-3m", "lattice_lengths_A": [3.897, 3.897, 3.897], "face": "(100)", "cells_in_the_ending": 1, "outer_planes_before_relaxing": "Pd, Pd at 1.9 Å", "note": "The lattice lengths are the unstrained crystal's, and the bare levels the strained film's.", "bare_work_function_eV": 5.13}, "fit": "13 cells of Pd(100) on 3 of SrGd₂O₄(001), with [05-1] along [100], in 104.1 Å² and 246 atoms; the film is strained by +4.2% and +1.2% in the plane and −4.1% along its normal", "values": {"electron_barrier_eV": 2.68, "hole_barrier_eV": 2.41, "work_of_separation_J_per_m2": 1.56, "shortest_distance_across_A": 2.02, "interface_dipole_eV": 1.31}, "standard_errors": {}, "definitions": {"electron_barrier_eV": "The substrate's conduction edge less the Fermi level.", "hole_barrier_eV": "The Fermi level less the substrate's valence edge.", "work_of_separation_J_per_m2": "The energy to part the interface into two relaxed slabs, with the film still strained.", "shortest_distance_across_A": "The shortest distance between an atom of the substrate and one of the film.", "interface_dipole_eV": "How far joining raises the film's levels against the substrate's, from where a common vacuum level puts them."}, "search": ["the learned potential PET-MAD, with D3's dispersion, relaxed 32 placings, and has a work of separation of 1.64 J/m² for this one", "SrGd₂O₄ ends, before relaxing and in one cell of its face, in O, O at 0.4 Å, Sr at 0.8 Å, Gd₂ at 1.3 Å", "the potential has no spin, and was given Y in place of Gd"], "other_endings": [], "bonding": "shortest distance across 2.02 Å (Pd–O, the film's atom first); contacts within 1.17 times their covalent radii and 0.7 Å of both atoms' shortest: Pd–O 5.8 per nm² at 2.02–2.28 Å, Pd–Sr 6.7 per nm² at 2.98–3.62 Å, Pd–Gd 3.8 per nm² at 3.01–3.23 Å", "structure": {"cell_A": [[0.0, 10.054, 0.0], [-10.351, 0.0, 0.0], [0.0, 0.0, 48.0]], "symbols": "O O Sr Gd Gd O O O O Gd Gd Sr O O O O Sr Gd Gd O O O O Gd Gd Sr O O O O Sr Gd Gd O O O O Gd Gd Sr O O O O Sr Gd Gd O O O O Gd Gd Sr O O O O Sr Gd Gd O O O O Gd Gd Sr O O O O Sr Gd Gd O O O O Gd Gd Sr O O O O Sr Gd Gd O O O O Gd Gd Sr O O O O Sr Gd Gd O O O O Gd Gd Sr O O O O Sr Gd Gd O O O O Gd Gd Sr O O O O Sr Gd Gd O O O O Gd Gd Sr O O O O Sr Gd Gd O O O O Gd Gd Sr O O O O Sr Gd Gd O O O O Gd Gd Sr O O Pd Pd Pd Pd Pd Pd Pd Pd Pd Pd Pd Pd Pd Pd Pd Pd Pd Pd Pd Pd Pd Pd Pd Pd Pd Pd Pd Pd Pd Pd Pd Pd Pd Pd Pd Pd Pd Pd Pd Pd Pd Pd Pd Pd Pd Pd Pd Pd Pd Pd Pd Pd Pd Pd Pd Pd Pd Pd Pd Pd Pd Pd Pd Pd Pd Pd Pd Pd Pd Pd Pd Pd Pd Pd Pd Pd Pd Pd", "substrate_atoms": 168, "positions_from_the_learned_potential_A": [[-6.04, 5.3, 7.19], [-4.31, 2.18, 7.81], [-6.04, 7.5, 7.95], [-4.31, 4.38, 8.11], [-6.04, 0.98, 8.31], [-4.31, 9.36, 8.41], [-4.31, 6.48, 9.43], [-6.04, 3.81, 9.8], [-6.04, 0.71, 10.45], [-4.31, 9.22, 10.83], [-6.04, 5.78, 10.88], [-4.31, 2.59, 11.21], [-6.04, 7.95, 11.64], [-4.31, 5.13, 12.08], [-4.31, 0.11, 12.87], [-6.04, 2.87, 13.32], [-4.31, 7.54, 13.68], [-6.04, 0.75, 14.12], [-4.31, 4.19, 14.15], [-6.04, 5.76, 14.52], [-6.04, 8.74, 15.26], [-4.31, 1.31, 15.69], [-4.31, 4.3, 16.42], [-6.04, 5.86, 16.8], [-4.31, 9.31, 16.82], [-6.04, 2.51, 17.26], [-4.31, 7.18, 17.62], [-6.04, 9.95, 18.07], [-6.04, 4.92, 18.86], [-4.31, 2.15, 19.31], [-6.04, 7.54, 19.67], [-4.31, 4.28, 20.11], [-6.04, 0.83, 20.14], [-4.31, 9.33, 20.51], [-4.31, 6.34, 21.25], [-6.04, 3.72, 21.68], [-6.04, 0.73, 22.41], [-4.31, 9.22, 22.79], [-6.04, 5.77, 22.81], [-4.31, 2.51, 23.25], [-6.04, 7.9, 23.61], [-4.31, 5.13, 24.06], [-4.3, 0.16, 24.76], [-6.05, 2.9, 25.29], [-4.32, 7.49, 25.77], [-6.04, 0.74, 25.98], [-4.32, 4.18, 26.1], [-6.06, 5.7, 26.49], [-6.1, 8.84, 27.07], [-4.3, 1.29, 27.48], [-4.33, 4.21, 28.38], [-6.05, 5.8, 28.72], [-4.29, 9.28, 28.62], [-6.02, 2.41, 29.01], [-4.34, 7.12, 28.67], [-6.0, 0.12, 29.65], [-2.59, 5.3, 7.19], [-0.86, 2.18, 7.81], [-2.59, 7.5, 7.95], [-0.86, 4.38, 8.11], [-2.59, 0.98, 8.31], [-0.86, 9.36, 8.41], [-0.86, 6.48, 9.43], [-2.59, 3.81, 9.8], [-2.59, 0.71, 10.45], [-0.86, 9.22, 10.83], [-2.59, 5.78, 10.88], [-0.86, 2.59, 11.21], [-2.59, 7.95, 11.64], [-0.86, 5.13, 12.08], [-0.86, 0.11, 12.87], [-2.59, 2.87, 13.32], [-0.86, 7.54, 13.68], [-2.59, 0.75, 14.12], [-0.86, 4.19, 14.15], [-2.59, 5.76, 14.52], [-2.59, 8.74, 15.26], [-0.86, 1.31, 15.69], [-0.86, 4.3, 16.42], [-2.59, 5.86, 16.8], [-0.86, 9.31, 16.82], [-2.59, 2.51, 17.26], [-0.86, 7.18, 17.62], [-2.59, 9.95, 18.07], [-2.59, 4.92, 18.86], [-0.86, 2.15, 19.31], [-2.59, 7.54, 19.67], [-0.86, 4.28, 20.11], [-2.59, 0.83, 20.14], [-0.86, 9.33, 20.51], [-0.86, 6.34, 21.25], [-2.59, 3.72, 21.68], [-2.59, 0.73, 22.41], [-0.86, 9.22, 22.79], [-2.59, 5.77, 22.81], [-0.86, 2.51, 23.25], [-2.59, 7.9, 23.61], [-0.86, 5.13, 24.06], [-0.85, 0.15, 24.76], [-2.58, 2.9, 25.29], [-0.88, 7.53, 25.68], [-2.58, 0.74, 26.0], [-0.87, 4.2, 26.11], [-2.58, 5.7, 26.5], [-2.52, 8.85, 27.1], [-0.84, 1.29, 27.53], [-0.85, 4.25, 28.38], [-2.65, 5.79, 28.74], [-0.84, 9.3, 28.7], [-2.57, 2.42, 29.04], [-0.92, 7.12, 29.19], [-2.6, 0.08, 29.73], [-9.49, 5.3, 7.19], [-7.76, 2.18, 7.81], [-9.49, 7.5, 7.95], [-7.76, 4.38, 8.11], [-9.49, 0.98, 8.31], [-7.76, 9.36, 8.41], [-7.76, 6.48, 9.43], [-9.49, 3.81, 9.8], [-9.49, 0.71, 10.45], [-7.76, 9.22, 10.83], [-9.49, 5.78, 10.88], [-7.76, 2.59, 11.21], [-9.49, 7.95, 11.64], [-7.76, 5.13, 12.08], [-7.76, 0.11, 12.87], [-9.49, 2.87, 13.32], [-7.76, 7.54, 13.68], [-9.49, 0.75, 14.12], [-7.76, 4.19, 14.15], [-9.49, 5.76, 14.52], [-9.49, 8.74, 15.26], [-7.76, 1.31, 15.69], [-7.76, 4.3, 16.42], [-9.49, 5.86, 16.8], [-7.76, 9.31, 16.82], [-9.49, 2.51, 17.26], [-7.76, 7.18, 17.62], [-9.49, 9.95, 18.07], [-9.49, 4.92, 18.86], [-7.76, 2.15, 19.31], [-9.49, 7.54, 19.67], [-7.76, 4.28, 20.11], [-9.49, 0.83, 20.14], [-7.76, 9.33, 20.51], [-7.76, 6.34, 21.25], [-9.49, 3.72, 21.68], [-9.49, 0.73, 22.41], [-7.76, 9.22, 22.79], [-9.49, 5.77, 22.81], [-7.76, 2.51, 23.25], [-9.49, 7.9, 23.61], [-7.76, 5.13, 24.06], [-7.78, 0.15, 24.76], [-9.49, 2.9, 25.3], [-7.77, 7.53, 25.67], [-9.49, 0.75, 26.01], [-7.77, 4.2, 26.1], [-9.5, 5.75, 26.51], [-9.5, 8.81, 27.16], [-7.78, 1.3, 27.51], [-7.79, 4.26, 28.38], [-9.52, 5.85, 28.73], [-7.76, 9.31, 28.67], [-9.47, 2.47, 29.01], [-7.76, 7.14, 29.16], [-9.44, 0.13, 29.88], [-9.58, 7.02, 40.81], [-7.59, 7.4, 38.98], [-9.58, 7.02, 37.13], [-7.58, 7.41, 35.29], [-9.56, 7.04, 33.37], [-7.56, 7.27, 31.35], [-0.02, 0.83, 40.81], [-8.38, 1.22, 38.98], [-0.02, 0.83, 37.13], [-8.39, 1.2, 35.28], [-0.03, 0.8, 33.42], [-8.36, 1.25, 31.56], [-1.61, 8.56, 40.81], [-9.98, 8.95, 38.98], [-1.61, 8.56, 37.13], [-9.97, 8.95, 35.27], [-1.58, 8.52, 33.39], [-9.93, 8.9, 31.52], [-0.82, 4.7, 40.81], [-9.18, 5.08, 38.98], [-0.82, 4.7, 37.13], [-9.19, 5.1, 35.27], [-0.83, 4.8, 33.41], [-9.18, 5.03, 31.57], [-2.41, 2.38, 40.81], [-0.42, 2.76, 38.98], [-2.41, 2.38, 37.13], [-0.42, 2.77, 35.27], [-2.42, 2.4, 33.48], [-0.47, 2.83, 31.67], [-4.0, 0.06, 40.81], [-2.01, 0.44, 38.98], [-4.0, 0.06, 37.13], [-2.01, 0.43, 35.28], [-3.99, 0.02, 33.44], [-1.98, 0.5, 31.61], [-5.6, 7.79, 40.81], [-3.6, 8.18, 38.98], [-5.6, 7.79, 37.13], [-3.6, 8.17, 35.28], [-5.6, 7.78, 33.39], [-3.58, 8.13, 31.55], [-3.21, 6.24, 40.81], [-1.22, 6.63, 38.98], [-3.21, 6.24, 37.13], [-1.2, 6.65, 35.3], [-3.18, 6.27, 33.42], [-1.16, 6.6, 31.34], [-4.8, 3.92, 40.81], [-2.81, 4.31, 38.98], [-4.8, 3.92, 37.13], [-2.81, 4.33, 35.29], [-4.81, 3.95, 33.47], [-2.82, 4.34, 31.57], [-6.39, 1.6, 40.81], [-4.4, 1.99, 38.98], [-6.39, 1.6, 37.13], [-4.41, 1.98, 35.27], [-6.44, 1.59, 33.43], [-4.4, 2.03, 31.69], [-7.98, 9.34, 40.81], [-5.99, 9.72, 38.98], [-7.98, 9.34, 37.13], [-6.0, 9.72, 35.27], [-7.96, 9.28, 33.39], [-5.96, 9.66, 31.57], [-7.19, 5.47, 40.81], [-5.2, 5.86, 38.98], [-7.19, 5.47, 37.13], [-5.2, 5.87, 35.29], [-7.2, 5.53, 33.44], [-5.16, 5.81, 31.57], [-8.78, 3.15, 40.81], [-6.79, 3.54, 38.98], [-8.78, 3.15, 37.13], [-6.8, 3.54, 35.28], [-8.79, 3.14, 33.45], [-6.81, 3.6, 31.63]], "relaxed_positions_A": [[-6.04, 5.3, 7.19], [-4.31, 2.18, 7.81], [-6.04, 7.5, 7.95], [-4.31, 4.38, 8.11], [-6.04, 0.98, 8.31], [-4.31, 9.36, 8.41], [-4.31, 6.48, 9.43], [-6.04, 3.81, 9.8], [-6.04, 0.71, 10.45], [-4.31, 9.22, 10.83], [-6.04, 5.78, 10.88], [-4.31, 2.59, 11.21], [-6.04, 7.95, 11.64], [-4.31, 5.13, 12.08], [-4.31, 0.11, 12.87], [-6.04, 2.87, 13.32], [-4.31, 7.54, 13.68], [-6.04, 0.75, 14.12], [-4.31, 4.19, 14.15], [-6.04, 5.76, 14.52], [-6.04, 8.74, 15.26], [-4.31, 1.31, 15.69], [-4.31, 4.3, 16.42], [-6.04, 5.86, 16.8], [-4.31, 9.31, 16.82], [-6.04, 2.51, 17.26], [-4.31, 7.18, 17.62], [-6.04, 9.95, 18.07], [-6.04, 4.92, 18.86], [-4.31, 2.15, 19.31], [-6.04, 7.54, 19.67], [-4.31, 4.28, 20.11], [-6.04, 0.83, 20.14], [-4.31, 9.33, 20.51], [-4.31, 6.34, 21.25], [-6.04, 3.72, 21.68], [-6.04, 0.73, 22.41], [-4.31, 9.22, 22.79], [-6.04, 5.77, 22.81], [-4.31, 2.51, 23.25], [-6.04, 7.9, 23.61], [-4.31, 5.13, 24.06], [-4.31, 0.12, 24.82], [-6.05, 2.91, 25.28], [-4.31, 7.54, 25.72], [-6.04, 0.75, 26.05], [-4.31, 4.18, 26.13], [-6.05, 5.76, 26.55], [-6.07, 8.81, 27.17], [-4.3, 1.37, 27.55], [-4.33, 4.25, 28.43], [-6.05, 5.84, 28.81], [-4.3, 9.31, 28.73], [-6.04, 2.47, 29.08], [-4.32, 7.16, 29.14], [-6.0, 0.21, 29.76], [-2.59, 5.3, 7.19], [-0.86, 2.18, 7.81], [-2.59, 7.5, 7.95], [-0.86, 4.38, 8.11], [-2.59, 0.98, 8.31], [-0.86, 9.36, 8.41], [-0.86, 6.48, 9.43], [-2.59, 3.81, 9.8], [-2.59, 0.71, 10.45], [-0.86, 9.22, 10.83], [-2.59, 5.78, 10.88], [-0.86, 2.59, 11.21], [-2.59, 7.95, 11.64], [-0.86, 5.13, 12.08], [-0.86, 0.11, 12.87], [-2.59, 2.87, 13.32], [-0.86, 7.54, 13.68], [-2.59, 0.75, 14.12], [-0.86, 4.19, 14.15], [-2.59, 5.76, 14.52], [-2.59, 8.74, 15.26], [-0.86, 1.31, 15.69], [-0.86, 4.3, 16.42], [-2.59, 5.86, 16.8], [-0.86, 9.31, 16.82], [-2.59, 2.51, 17.26], [-0.86, 7.18, 17.62], [-2.59, 9.95, 18.07], [-2.59, 4.92, 18.86], [-0.86, 2.15, 19.31], [-2.59, 7.54, 19.67], [-0.86, 4.28, 20.11], [-2.59, 0.83, 20.14], [-0.86, 9.33, 20.51], [-0.86, 6.34, 21.25], [-2.59, 3.72, 21.68], [-2.59, 0.73, 22.41], [-0.86, 9.22, 22.79], [-2.59, 5.77, 22.81], [-0.86, 2.51, 23.25], [-2.59, 7.9, 23.61], [-0.86, 5.13, 24.06], [-0.85, 0.13, 24.81], [-2.58, 2.91, 25.28], [-0.87, 7.56, 25.69], [-2.58, 0.76, 26.06], [-0.87, 4.2, 26.13], [-2.59, 5.76, 26.56], [-2.54, 8.82, 27.19], [-0.84, 1.34, 27.61], [-0.84, 4.27, 28.43], [-2.63, 5.82, 28.83], [-0.85, 9.32, 28.81], [-2.58, 2.47, 29.12], [-0.91, 7.14, 29.36], [-2.61, 0.17, 29.81], [-9.49, 5.3, 7.19], [-7.76, 2.18, 7.81], [-9.49, 7.5, 7.95], [-7.76, 4.38, 8.11], [-9.49, 0.98, 8.31], [-7.76, 9.36, 8.41], [-7.76, 6.48, 9.43], [-9.49, 3.81, 9.8], [-9.49, 0.71, 10.45], [-7.76, 9.22, 10.83], [-9.49, 5.78, 10.88], [-7.76, 2.59, 11.21], [-9.49, 7.95, 11.64], [-7.76, 5.13, 12.08], [-7.76, 0.11, 12.87], [-9.49, 2.87, 13.32], [-7.76, 7.54, 13.68], [-9.49, 0.75, 14.12], [-7.76, 4.19, 14.15], [-9.49, 5.76, 14.52], [-9.49, 8.74, 15.26], [-7.76, 1.31, 15.69], [-7.76, 4.3, 16.42], [-9.49, 5.86, 16.8], [-7.76, 9.31, 16.82], [-9.49, 2.51, 17.26], [-7.76, 7.18, 17.62], [-9.49, 9.95, 18.07], [-9.49, 4.92, 18.86], [-7.76, 2.15, 19.31], [-9.49, 7.54, 19.67], [-7.76, 4.28, 20.11], [-9.49, 0.83, 20.14], [-7.76, 9.33, 20.51], [-7.76, 6.34, 21.25], [-9.49, 3.72, 21.68], [-9.49, 0.73, 22.41], [-7.76, 9.22, 22.79], [-9.49, 5.77, 22.81], [-7.76, 2.51, 23.25], [-9.49, 7.9, 23.61], [-7.76, 5.13, 24.06], [-7.77, 0.12, 24.82], [-9.49, 2.9, 25.29], [-7.76, 7.56, 25.69], [-9.49, 0.75, 26.07], [-7.77, 4.2, 26.13], [-9.49, 5.79, 26.54], [-9.49, 8.79, 27.24], [-7.77, 1.34, 27.59], [-7.79, 4.28, 28.43], [-9.51, 5.88, 28.79], [-7.76, 9.33, 28.8], [-9.49, 2.5, 29.09], [-7.76, 7.17, 29.33], [-9.45, 0.18, 29.98], [-9.56, 7.01, 40.93], [-7.57, 7.4, 39.1], [-9.57, 7.01, 37.25], [-7.57, 7.4, 35.42], [-9.55, 7.04, 33.49], [-7.55, 7.29, 31.49], [-0.01, 0.83, 40.93], [-8.37, 1.21, 39.1], [-0.01, 0.83, 37.25], [-8.38, 1.19, 35.41], [-0.03, 0.81, 33.56], [-8.36, 1.26, 31.66], [-1.6, 8.56, 40.93], [-9.96, 8.95, 39.1], [-1.6, 8.56, 37.25], [-9.95, 8.93, 35.4], [-1.58, 8.52, 33.52], [-9.92, 8.91, 31.65], [-0.81, 4.69, 40.93], [-9.17, 5.08, 39.1], [-0.81, 4.69, 37.25], [-9.18, 5.1, 35.4], [-0.82, 4.78, 33.54], [-9.16, 5.01, 31.68], [-2.4, 2.37, 40.93], [-0.41, 2.76, 39.1], [-2.4, 2.37, 37.25], [-0.42, 2.77, 35.4], [-2.41, 2.38, 33.61], [-0.46, 2.82, 31.78], [-3.99, 0.05, 40.93], [-2.0, 0.44, 39.1], [-3.99, 0.05, 37.25], [-2.0, 0.42, 35.41], [-3.98, 0.01, 33.56], [-1.96, 0.49, 31.72], [-5.58, 7.79, 40.93], [-3.59, 8.17, 39.1], [-5.58, 7.79, 37.25], [-3.59, 8.16, 35.41], [-5.6, 7.77, 33.52], [-3.58, 8.12, 31.64], [-3.19, 6.24, 40.93], [-1.2, 6.63, 39.1], [-3.2, 6.24, 37.25], [-1.19, 6.64, 35.42], [-3.16, 6.25, 33.55], [-1.15, 6.57, 31.49], [-4.79, 3.92, 40.93], [-2.8, 4.31, 39.1], [-4.79, 3.92, 37.25], [-2.8, 4.33, 35.42], [-4.8, 3.95, 33.59], [-2.8, 4.31, 31.68], [-6.38, 1.6, 40.93], [-4.39, 1.99, 39.1], [-6.38, 1.6, 37.25], [-4.41, 1.98, 35.4], [-6.43, 1.6, 33.56], [-4.39, 2.04, 31.79], [-7.97, 9.33, 40.93], [-5.98, 9.72, 39.1], [-7.97, 9.33, 37.25], [-5.98, 9.71, 35.4], [-7.94, 9.28, 33.53], [-5.96, 9.67, 31.69], [-7.18, 5.47, 40.93], [-5.19, 5.85, 39.1], [-7.18, 5.47, 37.25], [-5.18, 5.87, 35.41], [-7.18, 5.51, 33.57], [-5.15, 5.79, 31.68], [-8.77, 3.15, 40.93], [-6.78, 3.53, 39.1], [-8.77, 3.15, 37.25], [-6.79, 3.54, 35.41], [-8.77, 3.14, 33.59], [-6.8, 3.59, 31.73]], "largest_force_eV_per_A": 0.107}, "notes_on_the_results": {"warnings": ["Relaxation hadn't settled in the joined cell (0.11 eV/Å)."]}, "run_times": ["structure search with the learned potential PET-MAD and D3 (246 atoms): 332 s on 16 vCPUs (AMD EPYC).", "r²SCAN+rVV10 potentials and edges of a bulk crystal in our DFT code (28 atoms): 7 s on 16 vCPUs (AMD EPYC).", "HSE06 band edges of a bulk crystal in our DFT code (28 atoms): 85 s on 60 vCPUs (AMD EPYC).", "r²SCAN+rVV10 relaxation of a slab in our DFT code, 4 runs (168 to 246 atoms): 1,130 to 16,831 s each on 16 vCPUs (AMD EPYC, Intel Xeon).", "r²SCAN+rVV10 single point of a slab in our DFT code (246 atoms): 2,510 s on 60 vCPUs (AMD EPYC).", "r²SCAN+rVV10 single point of a slab in our DFT code (168 atoms): 1,480 s on 16 vCPUs (AMD EPYC).", "r²SCAN+rVV10 relaxation of a slab in our DFT code (78 atoms): 52 s on 16 vCPUs (AMD EPYC).", "r²SCAN+rVV10 single point of a slab in our DFT code (78 atoms): 450 s on 16 vCPUs (Intel Xeon)."]}